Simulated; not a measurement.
{"property": "nucleation of a metal on a surface: a small cluster, flat against heaped", "metal": "Pd", "atoms": 5, "substrate": "bare AlN(10-10)", "series": ["Pd clusters on bare AlN(10-10), by the number of atoms", "Clusters of 5 atoms on bare AlN(10-10), by the metal", "Clusters of 5 Pd atoms, by the substrate"], "slab": "The slab was cut from the bulk crystal, with 4 bilayers and a bare, relaxed back. The lowest 2 are held. Its cell has 96 atoms.", "method": "Plane-wave PAW DFT, with a dipole correction, a 2×2 k-mesh and 0.03 eV of Gaussian smearing, from which the energies are extrapolated to none. r²SCAN+rVV10 (cutoff 510 eV) chose the structures. PBEsol (510 eV) and rev-vdW-DF2 (510 eV) relaxed those again wherever they give a value, with no wider search. All are on r²SCAN+rVV10's lattice. In the DFT code each final energy had a search for lower electronic states with collinear spins, which doesn't try every magnetic order. There is no spin–orbit, zero-point or thermal term, and no vibrations were calculated. The free atom is in each method's lowest state, which needn't be the real atom's.", "search": "The learned potentials PET-MAD-S v1.6.0 and PET-OMat-S v1.0.0 (with D3) and a third one relaxed 470 random, grown and altered starts, and any that split or came within 4.3 Å of its periodic image was dropped. r²SCAN+rVV10 at 450 eV on a 1×1 k-mesh shifted off Γ began to relax 23 of their low structures, and went on with 2, of which 2 had the full settings. A potential also chose some of the relaxations' steps, but every structure here ends on DFT's own forces (at most 0.06 eV/Å, or 0.08 in the other relaxed methods).", "definitions": "A cluster is heaped if an atom sits on top of others, or stands over 1.2 Å above one and clearly further from the slab, so an upright one counts. Any other is called flat, and can be tilted, puckered or even three-dimensional. Either may be a saddle. One under which a bond of the slab has parted counts apart, as reacted. Reactions, alloying and defects weren't searched for. But for their difference, the energies are of the lower of flat and heaped, and a positive binding is a gain.", "known_errors": "This method missed our own marks against measurements. In r²SCAN+rVV10, dimers' binding on metals had a median error of 47% (0.09 eV; always guessing the measured median gives 34%), too strong in 6 of 14, with the right sign in 10 of 11 changes over 0.1 eV. Lone atoms' binding, nearly all on metals, had a median error of 26% (0.53 eV; always guessing the measured median gives 15%), too strong in 21 of 26, with the right sign in 48 of 62 changes over 0.1 eV. Whether the flat cluster of six is the lower gave the observed wetting in 50 of 59 pairs, and wrongly said 'wets' in 9 and 'does not wet' in 0, while guessing that metals alone are wetted gets 50. No nitride, silica or passivated face was among these. A search of twice the effort from another seed, on 25 random pairs of this sort, ended over 0.1 eV lower for 8 of 129 structures and as much higher for 1 (by at most 1.2 eV, or 11% of that one's binding against free atoms). It found 6 forms that the first hadn't, and missed 3. With a denser mesh (and a metal one layer thicker) or a wider sheet, the binding per atom of 12 clusters of four against free atoms moved by at most 0.09 eV (2%). Heaped less flat moved by at most 0.11 eV (10% of its mean size), but for one case whose new search missed the lowest heap, by 2.0 eV.", "doubts": ["Bulk Pd is magnetic in r²SCAN+rVV10, which the real metal isn't.", "Some of these results are doubtful; see the notes after them."], "energies_eV": {"heaped less flat, for the whole cluster (positive if flat is lower)": {"r²SCAN+rVV10": 0.04, "PBEsol": -0.03, "rev-vdW-DF2": 0.1}, "binding per atom, against lone adatoms": {"r²SCAN+rVV10": 0.52, "PBEsol": 0.53, "rev-vdW-DF2": 0.44}, "binding of the last atom, against a lone adatom": {"r²SCAN+rVV10": 0.96, "PBEsol": 1.07, "rev-vdW-DF2": 0.92}, "energy per atom over the bulk metal": {"r²SCAN+rVV10": 0.87, "PBEsol": 0.85, "rev-vdW-DF2": 0.74}, "binding per atom, against free atoms": {"r²SCAN+rVV10": 3.57, "PBEsol": 3.59, "rev-vdW-DF2": 3.28}, "binding against two clusters, of 3 and 2 atoms": {"r²SCAN+rVV10": 1.29, "PBEsol": 1.34, "rev-vdW-DF2": 1.24}}, "agreement_on_the_sign": {"heaped less flat, for the whole cluster (positive if flat is lower)": "too close to tell, as a value is within 0.05 eV of zero", "binding per atom, against lone adatoms": "all 3 methods agree"}, "structures_in_r²SCAN+rVV10": {"surface_cell_ang": [[10.56, 0.0], [-4.69, 8.77]], "flat": {"shape": "planar", "raised_atoms": 0, "distances_between_neighbours_ang": [2.58, 2.72, 2.73, 2.79, 2.88, 2.88], "each_atom's_nearest_in_the_slab_ang": ["N 2.11", "Al 2.55, Al 2.55", "N 2.11", "N 2.05", "N 2.05"], "heights_over_the_clean_slab's_highest_atom_but_H_ang": [1.72, 2.09, 1.72, 1.68, 1.68], "largest_move_of_a_slab_atom_but_H_ang": 0.3, "bader_charge_e": -1.33, "atoms'_Hirshfeld_moments_muB": [0.7, 0.2, 0.7, 0.0, 0.0], "moment_of_the_cell_muB": 2.0, "highest_filled_and_lowest_empty_level_on_the_mesh_from_the_vacuum_eV": [-4.25, -4.18], "binding_within_the_cluster_lifted_off_and_frozen_eV": 6.91, "binding_of_that_frozen_cluster_to_the_slab_eV": 10.94, "distance_to_its_periodic_image_ang": 5.1, "atoms_from_its_middle_ang": ["Pd 2.28 -1.53 -0.06", "Pd 0.02 -0.04 0.31", "Pd 0.00 -2.74 -0.06", "Pd 0.08 2.81 -0.10", "Pd -2.38 1.50 -0.10"], "nearest_slab_atoms_ang": ["N -2.01 0.47 -1.84", "N 0.74 1.93 -1.84", "N 3.10 -2.53 -1.72", "N 0.39 -3.98 -1.72", "Al -1.05 -1.14 -1.72", "Al 1.54 0.24 -1.72", "Al -0.72 4.60 -1.76", "Al -3.42 3.15 -1.76", "Al 1.44 -2.69 -2.60", "Al -0.92 1.74 -2.65", "Al -3.70 0.24 -2.58", "Al 1.86 3.21 -2.57", "Al -1.30 -4.14 -2.54", "Al 4.17 -1.21 -2.54", "N 0.54 -1.01 -2.72", "N -1.81 3.41 -2.69", "N -2.17 -2.44 -2.58", "N 3.23 0.45 -2.58", "N -4.56 1.93 -2.62", "N 0.93 4.86 -2.62"]}, "heaped": {"shape": "three-dimensional", "raised_atoms": 1, "distances_between_neighbours_ang": [2.53, 2.56, 2.6, 2.6, 2.63, 2.63, 2.86, 2.86], "each_atom's_nearest_in_the_slab_ang": ["N 2.20, Al 2.37", "N 2.20, Al 2.37", "Al 4.03", "N 2.18, Al 2.50", "N 2.18, Al 2.50"], "heights_over_the_clean_slab's_highest_atom_but_H_ang": [2.05, 2.05, 3.67, 1.75, 1.75], "largest_move_of_a_slab_atom_but_H_ang": 0.23, "bader_charge_e": -0.77, "atoms'_Hirshfeld_moments_muB": [-0.4, -0.4, 0.1, 0.4, 0.4], "moment_of_the_cell_muB": 0.0, "highest_filled_and_lowest_empty_level_on_the_mesh_from_the_vacuum_eV": [-4.6, -3.9], "binding_within_the_cluster_lifted_off_and_frozen_eV": 9.66, "binding_of_that_frozen_cluster_to_the_slab_eV": 8.15, "distance_to_its_periodic_image_ang": 7.1, "atoms_from_its_middle_ang": ["Pd -1.80 0.69 -0.20", "Pd 0.43 1.88 -0.20", "Pd 0.06 -0.12 1.42", "Pd -0.47 -1.83 -0.50", "Pd 1.78 -0.62 -0.51"], "nearest_slab_atoms_ang": ["N -0.09 -3.13 -2.21", "N 2.65 -1.66 -2.22", "N 0.32 2.70 -2.25", "N -2.42 1.24 -2.25", "Al -1.50 -0.40 -2.29", "Al 1.17 1.03 -2.29", "Al 0.99 -1.85 -3.06", "N 0.11 -0.20 -3.21", "Al -1.76 -3.35 -3.03", "Al 3.76 -0.39 -3.03", "Al -1.32 2.48 -3.03", "N 2.85 1.25 -3.12", "N -2.62 -1.67 -3.12"]}}, "lone_adatom": {"binding_against_the_free_atom_eV": {"r²SCAN+rVV10": 3.05, "PBEsol": 3.06, "rev-vdW-DF2": 2.83}, "in_r²SCAN+rVV10": {"each_atom's_nearest_in_the_slab_ang": ["N 2.07"], "heights_over_the_clean_slab's_highest_atom_but_H_ang": [1.66], "largest_move_of_a_slab_atom_but_H_ang": 0.22, "bader_charge_e": -0.26, "atoms'_Hirshfeld_moments_muB": [0.0], "moment_of_the_cell_muB": 0.0, "highest_filled_and_lowest_empty_level_on_the_mesh_from_the_vacuum_eV": [-4.93, -3.07]}}, "free_atom's_unpaired_electrons": {"r²SCAN+rVV10": 0.0, "PBEsol": 0.0, "rev-vdW-DF2": 0.0, "HSE06+D3(BJ)": 0.0}, "bulk_metal_cohesive_energy_eV": {"r²SCAN+rVV10": 4.44, "PBEsol": 4.44, "rev-vdW-DF2": 4.02}, "clean_slab_in_r²SCAN+rVV10": {"band_edges_from_the_vacuum_on_a_2x2_mesh_through_Gamma_eV": [-5.83, -2.68]}, "other_runs": "Those of the lone adatom, the clean slab and the other references are in this pair's record of two atoms, and each smaller cluster's in its own.", "notes_on_the_results": {"doubts": ["With 5 Pd a learned potential gave a lower structure that came too near its periodic image, such as an endless chain, so a larger cell may hold a lower and longer shape."]}, "run_times": ["relaxations with a learned potential, and not DFT, 5 runs (101 atoms): 1 to 15 s each on one shared H100.", "search for a cluster's structures on the learned potential PET-MAD-S v1.6.0 (101 atoms): 303 s on 8 vCPUs (Intel Xeon).", "search for a cluster's structures on the learned potential PET-OMat-S v1.0.0 (101 atoms): 296 s on 8 vCPUs (Intel Xeon).", "r²SCAN+rVV10 points of a first look at a cluster, in the DFT code, 13 runs (101 atoms): 56 to 257 s each on 8 vCPUs (AMD EPYC, AMD EPYC 9755, Intel Xeon).", "r²SCAN+rVV10 points of a first look at a cluster (first steps chosen on PET-OMat-S v1.0.0, corrected to them), in the DFT code, 5 runs (101 atoms): 77 to 177 s each on 8 vCPUs (AMD EPYC, AMD EPYC 9755, Intel Xeon).", "r²SCAN+rVV10 points of a first look at a cluster (first steps chosen on PET-MAD-S v1.6.0, corrected to them), in the DFT code, 5 runs (101 atoms): 77 to 99 s each on 8 vCPUs (AMD EPYC, AMD EPYC 9755, Intel Xeon).", "r²SCAN+rVV10 points that relax a cluster (first steps chosen on PET-MAD-S v1.6.0, corrected to them), in the DFT code, 2 runs (101 atoms): 97 to 197 s each on 8 vCPUs (Intel Xeon).", "r²SCAN+rVV10 points that relax a cluster, with the search for lower states (first steps chosen on PET-MAD-S v1.6.0, corrected to them), in the DFT code, 2 runs (101 atoms): 235 to 269 s each on 16 vCPUs (AMD EPYC).", "PBEsol points that relax a cluster, with the search for lower states (first steps chosen on PET-MAD-S v1.6.0, corrected to them), in the DFT code, 2 runs (101 atoms): 273 to 530 s each on 16 vCPUs (Intel Xeon).", "rev-vdW-DF2 points that relax a cluster, with the search for lower states (first steps chosen on PET-MAD-S v1.6.0, corrected to them), in the DFT code, 2 runs (101 atoms): 288 to 351 s each on 16 vCPUs (Intel Xeon).", "r²SCAN+rVV10 single points of a cluster lifted off its slab, with the search for lower states, in the DFT code, 2 runs (5 atoms): 143 to 358 s each on 8 vCPUs (AMD EPYC 9755)."]}